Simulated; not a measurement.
{"material": "P6₃/mmc TaS₂(0001) on P4₂/mnm MnF₂(101)", "family": "metals on semiconductors and insulators", "design": {"substrate": "MnF2", "film": "TaS2", "fit": 1}, "method": "Our DFT code. r²SCAN+rVV10 with PAW at 480 eV and a dipole correction, on two stoichiometric slabs that meet at one interface, in vacuum. A metal's slab is about 12 Å thick, and another's about 18 to 22 Å, or less in the densest crystals. The learned potential PET-MAD, with D3, thins the strained film, relaxes each slab's far face, and searches the placings of a few stored endings. It moves a magnetic metal, and some other magnets, only as a whole, and those thin as a usual metal does. For up to three pairs of endings, DFT then relaxes up to 6 Å on each side of the interface, with the rest of the film rigid, and the same atoms of each slab alone. The values are those of the pair with the highest work of separation less the cost of its two cuts, which is the potential's less what the bare slabs gain in DFT. Band edges are the unstrained bulk crystals' in HSE06, plus spin–orbit shifts from r²SCAN in VASP where an element is as heavy as Cu (in a magnet, only with Se, Br, Te or I). They are lined up by the atoms' potentials in each slab's middle, and followed to the interface along any field there. Where a metal's carriers enter r²SCAN's own bands, they are read just behind the relaxed atoms. The crystals were relaxed once beforehand in VASP's r²SCAN+rVV10, and PET-MAD ranked their faces.", "check_against_measurements": {"summary": "The barriers were compared with published measurements on 249 pairs, whatever face was measured and with a pair's two barriers related by its measured gap, and were 0.45 eV off for electrons and 0.53 for holes (root mean square), with the largest misses on wide gaps. Their differences between two substrates under one metal beat predicting none, though for electrons only narrowly without the gaps of over 5 eV, but those between two metals on one substrate didn't: they were 0.44 eV off against 0.38, though 70% of those measured at 0.2 eV or more had the right sign. The works were compared with those of 62 pairs, mostly from liquid drops on ceramics or glass and then raised by 28% (the median by which the solid metals' calculated surface energies exceed their liquids' measured surface tensions), and were 0.76 J/m² too high on average, most of all on nitrides, SiC and diamond, and their differences were worse than predicting none (1.04 against 0.54 J/m²). The dipole is unchecked. Where two metals' barriers were calculated to differ by 0.65 eV or more, the measured difference was typically a third of that, so a ranking of metals is the calculation's, and may not hold in real contacts. The 25 electron barriers that were calculated at 0.6 eV or less, with 1.5 eV or more for holes, were 0.5 eV too low on average. About a fifth of the library was added after this comparison: most of its magnets, ordered alloys and semimetals, every crystal of over 24 atoms, and those with Pr, Nd or a noble gas. Eleven electron barriers with those metals, seven of them Cr's, were then 0.77 eV off, or 0.43 without Cr on BN, which was 2.2 eV too low. Three more were stopped unfinished.", "properties": {"electron barrier": {"bar": "missed, with an error in a change of substrate of 0.63 eV, against a bar of 0.40 and 1.31 for predicting no change", "least_change_taken_as_resolved": "0.65 eV"}, "hole barrier": {"bar": "missed, with an error in a change of substrate of 0.80 eV, against a bar of 0.40 and 1.71 for predicting no change", "least_change_taken_as_resolved": "0.8 eV"}}, "failed": {"a barrier's change between two metals on one substrate": "an error of 0.44 eV, against a bar of 0.40 and 0.38 for predicting no change", "work of separation": "an error in a change of 1.04 J/m², against a bar of 0.45 and 0.54 for predicting no change"}}, "known_limit": "Against measurements of liquid metals on crystals with a gap, this method's works of separation did worse than predicting no change. They are those of ideal, clean faces, and can be many times the measured ones, above all on diamond, SiC and nitrides.", "no_result": "The electrons did not reach self-consistency.", "run_times": ["structure search with the learned potential PET-MAD and D3 (120 atoms): 150 s on 16 vCPUs (AMD EPYC).", "r²SCAN+rVV10 potentials and edges of a bulk crystal in our DFT code (6 atoms): 6 s on 16 vCPUs (AMD EPYC).", "HSE06 band edges of a bulk crystal in our DFT code (6 atoms): 20 s on 16 vCPUs (Intel Xeon).", "r²SCAN+rVV10 relaxation of a slab in our DFT code (120 atoms): 8,849 s on 16 vCPUs (Intel Xeon).", "a step, with no result: 4,981 s on 16 vCPUs (AMD EPYC).", "r²SCAN+rVV10 relaxation of a slab in our DFT code, 2 runs (36 to 84 atoms): 53 to 308 s each on 16 vCPUs (AMD EPYC, Intel Xeon).", "r²SCAN+rVV10 single point of a slab in our DFT code, 2 runs (36 to 84 atoms): 59 to 210 s each on 16 vCPUs (AMD EPYC, Intel Xeon)."]}